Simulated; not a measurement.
{"material": "P-4m2 AlGaAs₂(100) [zincblende (110)] on R-3m CuGaO₂(01-12)", "family": "junctions of semiconductors and insulators", "design": {"substrate": "CuGaO2", "film": "AlGaAs2", "fit": 1}, "method": "One abrupt interface between two stoichiometric slabs in vacuum, at 0 K, with the film strained to the substrate. Indices are on the axes of each space group's standard setting. Each crystal was relaxed beforehand in r²SCAN+rVV10 in VASP. The learned potential PET-MAD ranked its faces and endings, and with D3 chose the arrangement, and but for magnetic metals and some other magnets set the film's thinning and inner displacements and each slab's far face, which DFT holds as they are. r²SCAN+rVV10 in our DFT code (PAW, 480 eV, dipole correction) relaxed up to 6 Å on each side of the interface, and the same atoms of each slab alone, for up to three pairs of endings. The values are those of the pair with the highest work of separation less the cost of its two cuts, which is the potential's less what the bare slabs gain in DFT. Band edges are those of the unstrained bulk crystals in HSE06, plus any spin–orbit shift from r²SCAN in VASP, lined up by the atoms' potentials in each slab's middle, and followed to the interface along any field there.", "check_against_measurements": {"summary": "The valence offsets were compared with published measurements on 103 pairs, whatever face was measured, and the conduction offsets on 40, many of them derived from measured gaps. They were 0.91 and 0.93 eV off (root mean square). Half of the valence offsets were within 0.38 eV, but 19 missed by over 1 eV, and the worst by 3.9 eV. Sorted afterwards, those with a face that is said to be made neutral by a partly filled plane, or with a warning of a field, did no better than predicting no change, and those with a gap of over 6 eV were about 1.2 eV off. The work and the dipole are unchecked. About a fifth of the library was added after this comparison: most of its magnets, ordered alloys and semimetals, every crystal of over 24 atoms, and those with Pr, Nd or a noble gas.", "properties": {"valence offset": {"bar": "missed, with a mean error in a change of 0.92 eV, against a bar of 0.35 and 1.76 for predicting no change", "least_change_taken_as_resolved": "0.95 eV"}, "conduction offset": {"bar": "missed, with a mean error in a change of 0.70 eV, against a bar of 0.35 and 1.42 for predicting no change", "least_change_taken_as_resolved": "0.95 eV"}}}, "known_limit": "Our DFT code often warns that a k-mesh, which is shifted off Γ, lacks the crystal's symmetry. For 107 bulk crystals with that warning, the HSE06 gaps were within 0.1 eV of VASP's. Its effect on the slabs is untested.", "warnings": ["Under this face, AlGaAs₂'s ordered cell has planes with unlike shares of Ga and Al, where a random alloy's are alike. So its bare levels and the values belong to this ordering and ending, and needn't be the alloy's.", "AlGaAs₂ is a small ordered cell, which stands for a crystal whose mixed atoms are usually disordered. Its gap and band edges may differ from a random one's by a few tenths of an eV.", "Nothing tests how far the two crystals would react in time, or whether this interface could be grown. Other faces, endings or oxygen contents can give very different values."], "substrate": {"formula": "CuGaO2", "space_group": "R-3m", "lattice_lengths_A": [2.96, 2.96, 17.18], "face": "(01-12)", "cells_in_the_ending": 1, "outer_planes_before_relaxing": "O, CuGa at 0.5 Å, O at 1.1 Å, O at 2.5 Å", "on_the_relaxed_bare_face": "each element's outermost atom lies at a depth of 0.0 Å for O, 0.6 Å for Cu and 0.6 Å for Ga", "hse06_gap_eV": 2.44, "r2scan_rvv10_gap_without_spin_orbit_coupling_eV": 1.27, "spin_orbit_coupling_included": true, "bare_ionisation_energy_eV": 5.92, "bare_electron_affinity_eV": 3.48}, "film": {"formula": "AlGaAs2", "space_group": "P-4m2", "lattice_lengths_A": [3.996, 3.996, 5.672], "face": "(100)", "cells_in_the_ending": 1, "outer_planes_before_relaxing": "AlAs, GaAs at 2.0 Å", "on_the_relaxed_bare_face": "each element's outermost atom lies at a depth of 0.0 Å for As, 0.7 Å for Al and 2.1 Å for Ga", "note": "The lattice lengths are the unstrained crystal's, and the bare levels the strained film's.", "hse06_gap_eV": 1.75, "r2scan_rvv10_gap_without_spin_orbit_coupling_eV": 1.46, "spin_orbit_coupling_included": true, "bare_ionisation_energy_eV": 5.5, "bare_electron_affinity_eV": 3.75}, "fit": "3 cells of AlGaAs₂(100) on 4 of CuGaO₂(01-12), with [001] along [2-1-10], in 70.8 Å² and 216 atoms; the film is strained by +4.4% and −0.3% in the plane and −1.4% along its normal", "values": {"valence_offset_eV": 0.81, "conduction_offset_eV": 0.12, "work_of_separation_J_per_m2": 0.83, "shortest_distance_across_A": 1.84, "interface_dipole_eV": 0.39, "alignment": "between types I and II, as the two conduction edges are nearly level"}, "standard_errors": {}, "definitions": {"valence_offset_eV": "The film's valence edge less the substrate's.", "conduction_offset_eV": "The film's conduction edge less the substrate's.", "work_of_separation_J_per_m2": "The energy to part the interface into two relaxed slabs, with the film still strained.", "shortest_distance_across_A": "The shortest distance between an atom of the substrate and one of the film.", "interface_dipole_eV": "How far joining raises the film's levels against the substrate's, from where a common vacuum level puts them."}, "search": ["the learned potential PET-MAD, with D3's dispersion, relaxed 32 placings of 2 pairs of endings, and has a work of separation of 0.81 J/m² for this one", "CuGaO₂ ends, before relaxing and in one cell of its face, in O, CuGa at 0.5 Å, O at 1.1 Å, O at 2.5 Å", "AlGaAs₂ ends, before relaxing and in one cell of its face, in AlAs, GaAs at 2.0 Å", "AlGaAs₂'s indices are on its ordered cell's axes, and its (100) is the (110) face of its parent zincblende"], "other_endings": ["in the same DFT with AlGaAs₂ ending in GaAs, AlAs at 2.0 Å, which ranks 0.30 J/m² behind: valence offset +0.54 eV, conduction offset −0.15 eV, dipole +0.21 eV and work of separation 0.53 J/m², with a bare ionisation energy of 5.59 eV for AlGaAs₂ and Ga–O nearest across (its joined cell's furthest atom, of Ga, moved 0.84 Å)"], "bonding": "shortest distance across 1.84 Å (Al–O, the film's atom first); contacts within 1.17 times their covalent radii and 0.7 Å of both atoms' shortest: Al–O 2.8 per nm² at 1.84–1.85 Å, As–Ga 2.8 per nm² at 2.52–2.62 Å, As–Cu 2.8 per nm² at 2.81–2.87 Å", "structure": {"cell_A": [[5.92, 0.0, 0.0], [0.0, 11.953, 0.0], [0.0, 0.0, 57.6]], "symbols": "O Cu Ga O O Cu Ga O O Cu Ga O O Cu Ga O O Cu Ga O O Cu Ga O O Cu Ga O O Cu Ga O O Cu Ga O O Cu Ga O O Cu Ga O O Cu Ga O O Cu Ga O O Cu Ga O O Cu Ga O O Cu Ga O O Cu Ga O O Cu Ga O O Cu Ga O O Cu Ga O O Cu Ga O O Cu Ga O O Cu Ga O O Cu Ga O O Cu Ga O O Cu Ga O O Cu Ga O O Cu Ga O O Cu Ga O O Cu Ga O O Cu Ga O O Cu Ga O O Cu Ga O O Cu Ga O O Cu Ga O O Cu Ga O Ga As Al As Ga As Al As Ga As Al As Ga As Al As Ga As Al As Ga As Al As Ga As Al As Ga As Al As Ga As Al As Ga As Al As Ga As Al As Ga As Al As Ga As Al As Ga As Al As Ga As Al As Ga As Al As Ga As Al As Ga As Al As", "substrate_atoms": 144, "positions_from_the_learned_potential_A": [[5.92, 1.85, 6.6], [0.0, 0.08, 7.17], [1.48, 2.86, 7.18], [2.96, 4.23, 7.55], [1.48, 2.61, 9.1], [1.48, 0.84, 9.6], [5.92, 3.85, 9.53], [1.48, 5.04, 10.07], [0.0, 3.35, 11.47], [0.0, 1.58, 12.0], [1.48, 4.57, 12.0], [2.96, 5.78, 12.53], [1.48, 4.09, 13.93], [1.48, 2.31, 14.46], [0.0, 5.3, 14.46], [1.48, 0.54, 14.99], [0.0, 4.82, 16.39], [0.0, 3.04, 16.91], [1.48, 0.06, 16.91], [2.96, 1.27, 17.44], [1.48, 5.55, 18.84], [1.48, 3.78, 19.37], [0.0, 0.79, 19.37], [1.48, 2.0, 19.9], [0.0, 0.31, 21.3], [0.0, 4.51, 21.83], [1.48, 1.52, 21.83], [2.97, 2.73, 22.33], [1.47, 1.06, 23.72], [1.48, 5.28, 24.21], [5.9, 2.29, 24.22], [1.48, 3.51, 24.67], [0.06, 1.86, 26.13], [0.18, 0.06, 26.44], [1.52, 3.13, 26.53], [2.98, 4.08, 27.15], [5.92, 7.83, 6.6], [0.0, 6.06, 7.17], [1.48, 8.84, 7.18], [2.96, 10.2, 7.55], [1.48, 8.59, 9.1], [1.48, 6.81, 9.6], [5.92, 9.82, 9.53], [1.48, 11.01, 10.07], [0.0, 9.33, 11.47], [0.0, 7.55, 12.0], [1.48, 10.54, 12.0], [2.96, 11.76, 12.53], [1.48, 10.06, 13.93], [1.48, 8.29, 14.46], [0.0, 11.28, 14.46], [1.48, 6.51, 14.99], [0.0, 10.79, 16.39], [0.0, 9.02, 16.91], [1.48, 6.03, 16.91], [2.96, 7.25, 17.44], [1.48, 11.53, 18.84], [1.48, 9.75, 19.37], [0.0, 6.77, 19.37], [1.48, 7.98, 19.9], [0.0, 6.28, 21.3], [0.0, 10.49, 21.83], [1.48, 7.5, 21.83], [2.97, 8.7, 22.39], [1.47, 7.05, 23.79], [1.47, 11.23, 24.22], [5.9, 8.24, 24.32], [1.46, 9.44, 24.76], [0.03, 7.85, 26.45], [5.9, 6.0, 27.02], [1.49, 9.14, 26.66], [2.9, 10.23, 27.13], [2.96, 1.85, 6.6], [2.96, 0.08, 7.17], [4.44, 2.86, 7.18], [0.0, 4.23, 7.55], [4.44, 2.61, 9.1], [4.44, 0.84, 9.6], [2.96, 3.85, 9.53], [4.44, 5.04, 10.07], [2.96, 3.35, 11.47], [2.96, 1.58, 12.0], [4.44, 4.57, 12.0], [5.92, 5.78, 12.53], [4.44, 4.09, 13.93], [4.44, 2.31, 14.46], [2.96, 5.3, 14.46], [4.44, 0.54, 14.99], [2.96, 4.82, 16.39], [2.96, 3.04, 16.91], [4.44, 0.06, 16.91], [5.92, 1.27, 17.44], [4.44, 5.55, 18.84], [4.44, 3.78, 19.37], [2.96, 0.79, 19.37], [4.44, 2.0, 19.9], [2.96, 0.31, 21.3], [2.96, 4.51, 21.83], [4.44, 1.52, 21.83], [5.91, 2.74, 22.32], [4.45, 1.02, 23.74], [4.44, 5.24, 24.33], [2.98, 2.26, 24.23], [4.45, 3.46, 24.81], [2.89, 1.76, 26.1], [2.87, 11.93, 26.51], [4.38, 2.85, 26.8], [0.16, 4.06, 27.46], [2.96, 7.83, 6.6], [2.96, 6.06, 7.17], [4.44, 8.84, 7.18], [0.0, 10.2, 7.55], [4.44, 8.59, 9.1], [4.44, 6.81, 9.6], [2.96, 9.82, 9.53], [4.44, 11.01, 10.07], [2.96, 9.33, 11.47], [2.96, 7.55, 12.0], [4.44, 10.54, 12.0], [5.92, 11.76, 12.53], [4.44, 10.06, 13.93], [4.44, 8.29, 14.46], [2.96, 11.28, 14.46], [4.44, 6.51, 14.99], [2.96, 10.79, 16.39], [2.96, 9.02, 16.91], [4.44, 6.03, 16.91], [5.92, 7.25, 17.44], [4.44, 11.53, 18.84], [4.44, 9.75, 19.37], [2.96, 6.77, 19.37], [4.44, 7.98, 19.9], [2.96, 6.28, 21.3], [2.96, 10.49, 21.83], [4.44, 7.5, 21.83], [5.91, 8.7, 22.37], [4.45, 7.01, 23.81], [4.46, 11.2, 24.32], [2.98, 8.22, 24.34], [4.47, 9.43, 24.9], [2.93, 7.76, 26.32], [3.05, 5.94, 26.85], [4.37, 9.02, 26.93], [0.16, 10.4, 27.35], [2.58, 1.48, 50.32], [1.38, 11.45, 51.0], [0.04, 11.44, 48.93], [4.5, 1.48, 48.83], [2.98, 1.48, 46.86], [1.49, 11.44, 46.89], [0.03, 11.44, 44.91], [4.49, 1.48, 44.91], [2.99, 1.46, 42.94], [1.52, 11.42, 42.94], [0.03, 11.44, 40.97], [4.49, 1.48, 40.97], [2.99, 1.46, 39.0], [1.52, 11.42, 39.0], [0.03, 11.44, 37.03], [4.49, 1.48, 37.03], [2.99, 1.46, 35.06], [1.52, 11.42, 35.06], [0.06, 11.47, 33.02], [4.45, 1.46, 33.02], [3.03, 1.47, 30.93], [1.49, 11.45, 30.95], [5.82, 11.2, 29.01], [4.61, 1.49, 29.0], [2.58, 9.45, 50.32], [1.38, 7.46, 51.0], [0.04, 7.46, 48.93], [4.5, 9.45, 48.83], [2.98, 9.45, 46.86], [1.49, 7.45, 46.89], [0.03, 7.45, 44.91], [4.49, 9.45, 44.91], [2.99, 9.43, 42.94], [1.52, 7.44, 42.94], [0.03, 7.45, 40.97], [4.49, 9.45, 40.97], [2.99, 9.43, 39.0], [1.52, 7.44, 39.0], [0.03, 7.45, 37.03], [4.49, 9.45, 37.03], [2.99, 9.43, 35.06], [1.52, 7.44, 35.06], [5.89, 7.45, 33.18], [4.48, 9.48, 33.11], [2.89, 9.48, 31.22], [1.63, 7.41, 31.37], [5.69, 7.31, 29.93], [4.47, 9.25, 29.43], [2.58, 5.47, 50.32], [1.38, 3.48, 51.0], [0.04, 3.47, 48.93], [4.5, 5.47, 48.83], [2.98, 5.46, 46.86], [1.49, 3.47, 46.89], [0.03, 3.47, 44.91], [4.49, 5.46, 44.91], [2.99, 5.45, 42.94], [1.52, 3.45, 42.94], [0.03, 3.47, 40.97], [4.49, 5.46, 40.97], [2.99, 5.45, 39.0], [1.52, 3.45, 39.0], [0.03, 3.47, 37.03], [4.49, 5.46, 37.03], [2.99, 5.45, 35.06], [1.52, 3.45, 35.06], [0.07, 3.4, 33.05], [4.53, 5.4, 33.16], [3.01, 5.41, 31.26], [1.54, 3.46, 31.05], [5.78, 3.68, 29.25], [4.29, 5.58, 29.22]], "relaxed_positions_A": [[5.92, 1.85, 6.6], [0.0, 0.08, 7.17], [1.48, 2.86, 7.18], [2.96, 4.23, 7.55], [1.48, 2.61, 9.1], [1.48, 0.84, 9.6], [5.92, 3.85, 9.53], [1.48, 5.04, 10.07], [0.0, 3.35, 11.47], [0.0, 1.58, 12.0], [1.48, 4.57, 12.0], [2.96, 5.78, 12.53], [1.48, 4.09, 13.93], [1.48, 2.31, 14.46], [0.0, 5.3, 14.46], [1.48, 0.54, 14.99], [0.0, 4.82, 16.39], [0.0, 3.04, 16.91], [1.48, 0.06, 16.91], [2.96, 1.27, 17.44], [1.48, 5.55, 18.84], [1.48, 3.78, 19.37], [0.0, 0.79, 19.37], [1.48, 2.0, 19.9], [0.0, 0.31, 21.3], [0.0, 4.51, 21.83], [1.48, 1.52, 21.83], [2.97, 2.74, 22.33], [1.47, 1.06, 23.72], [1.49, 5.29, 24.24], [5.9, 2.3, 24.22], [1.48, 3.51, 24.67], [0.05, 1.86, 26.12], [0.18, 0.06, 26.46], [1.53, 3.12, 26.54], [2.98, 4.09, 27.14], [5.92, 7.83, 6.6], [0.0, 6.06, 7.17], [1.48, 8.84, 7.18], [2.96, 10.2, 7.55], [1.48, 8.59, 9.1], [1.48, 6.81, 9.6], [5.92, 9.82, 9.53], [1.48, 11.01, 10.07], [0.0, 9.33, 11.47], [0.0, 7.55, 12.0], [1.48, 10.54, 12.0], [2.96, 11.76, 12.53], [1.48, 10.06, 13.93], [1.48, 8.29, 14.46], [0.0, 11.28, 14.46], [1.48, 6.51, 14.99], [0.0, 10.79, 16.39], [0.0, 9.02, 16.91], [1.48, 6.03, 16.91], [2.96, 7.25, 17.44], [1.48, 11.53, 18.84], [1.48, 9.75, 19.37], [0.0, 6.77, 19.37], [1.48, 7.98, 19.9], [0.0, 6.28, 21.3], [0.0, 10.49, 21.83], [1.48, 7.5, 21.83], [2.97, 8.71, 22.38], [1.47, 7.06, 23.78], [1.47, 11.23, 24.21], [5.9, 8.24, 24.32], [1.46, 9.45, 24.76], [0.03, 7.85, 26.43], [5.98, 5.99, 26.97], [1.49, 9.14, 26.65], [2.91, 10.23, 27.14], [2.96, 1.85, 6.6], [2.96, 0.08, 7.17], [4.44, 2.86, 7.18], [0.0, 4.23, 7.55], [4.44, 2.61, 9.1], [4.44, 0.84, 9.6], [2.96, 3.85, 9.53], [4.44, 5.04, 10.07], [2.96, 3.35, 11.47], [2.96, 1.58, 12.0], [4.44, 4.57, 12.0], [5.92, 5.78, 12.53], [4.44, 4.09, 13.93], [4.44, 2.31, 14.46], [2.96, 5.3, 14.46], [4.44, 0.54, 14.99], [2.96, 4.82, 16.39], [2.96, 3.04, 16.91], [4.44, 0.06, 16.91], [5.92, 1.27, 17.44], [4.44, 5.55, 18.84], [4.44, 3.78, 19.37], [2.96, 0.79, 19.37], [4.44, 2.0, 19.9], [2.96, 0.31, 21.3], [2.96, 4.51, 21.83], [4.44, 1.52, 21.83], [5.91, 2.74, 22.32], [4.45, 1.03, 23.73], [4.43, 5.25, 24.33], [2.98, 2.27, 24.23], [4.45, 3.46, 24.8], [2.89, 1.75, 26.1], [2.88, 11.92, 26.53], [4.38, 2.86, 26.79], [0.16, 4.07, 27.47], [2.96, 7.83, 6.6], [2.96, 6.06, 7.17], [4.44, 8.84, 7.18], [0.0, 10.2, 7.55], [4.44, 8.59, 9.1], [4.44, 6.81, 9.6], [2.96, 9.82, 9.53], [4.44, 11.01, 10.07], [2.96, 9.33, 11.47], [2.96, 7.55, 12.0], [4.44, 10.54, 12.0], [5.92, 11.76, 12.53], [4.44, 10.06, 13.93], [4.44, 8.29, 14.46], [2.96, 11.28, 14.46], [4.44, 6.51, 14.99], [2.96, 10.79, 16.39], [2.96, 9.02, 16.91], [4.44, 6.03, 16.91], [5.92, 7.25, 17.44], [4.44, 11.53, 18.84], [4.44, 9.75, 19.37], [2.96, 6.77, 19.37], [4.44, 7.98, 19.9], [2.96, 6.28, 21.3], [2.96, 10.49, 21.83], [4.44, 7.5, 21.83], [5.91, 8.71, 22.36], [4.45, 7.02, 23.8], [4.45, 11.2, 24.31], [2.98, 8.23, 24.34], [4.46, 9.43, 24.89], [2.92, 7.76, 26.3], [2.99, 5.92, 26.76], [4.36, 9.0, 26.92], [0.16, 10.4, 27.36], [2.58, 1.49, 50.34], [1.39, 11.45, 51.02], [0.05, 11.44, 48.95], [4.51, 1.48, 48.85], [2.99, 1.48, 46.88], [1.5, 11.44, 46.91], [0.04, 11.44, 44.93], [4.49, 1.48, 44.93], [3.0, 1.47, 42.96], [1.52, 11.42, 42.96], [0.04, 11.44, 40.99], [4.49, 1.48, 40.99], [3.0, 1.47, 39.02], [1.52, 11.42, 39.02], [0.04, 11.44, 37.05], [4.49, 1.48, 37.05], [3.0, 1.47, 35.08], [1.52, 11.42, 35.08], [0.06, 11.47, 33.03], [4.45, 1.46, 33.03], [3.04, 1.48, 30.94], [1.5, 11.46, 30.95], [5.82, 11.19, 29.01], [4.62, 1.5, 29.01], [2.58, 9.46, 50.34], [1.39, 7.46, 51.02], [0.05, 7.46, 48.95], [4.51, 9.45, 48.85], [2.99, 9.45, 46.88], [1.5, 7.46, 46.91], [0.04, 7.46, 44.93], [4.49, 9.45, 44.93], [3.0, 9.44, 42.96], [1.52, 7.44, 42.96], [0.04, 7.46, 40.99], [4.49, 9.45, 40.99], [3.0, 9.44, 39.02], [1.52, 7.44, 39.02], [0.04, 7.46, 37.05], [4.49, 9.45, 37.05], [3.0, 9.44, 35.08], [1.52, 7.44, 35.08], [5.89, 7.46, 33.19], [4.48, 9.48, 33.13], [2.9, 9.48, 31.24], [1.63, 7.41, 31.37], [5.7, 7.28, 29.93], [4.48, 9.23, 29.43], [2.58, 5.47, 50.34], [1.39, 3.48, 51.02], [0.05, 3.48, 48.95], [4.51, 5.47, 48.85], [2.99, 5.46, 46.88], [1.5, 3.47, 46.91], [0.04, 3.47, 44.93], [4.49, 5.47, 44.93], [3.0, 5.45, 42.96], [1.52, 3.46, 42.96], [0.04, 3.47, 40.99], [4.49, 5.47, 40.99], [3.0, 5.45, 39.02], [1.52, 3.46, 39.02], [0.04, 3.47, 37.05], [4.49, 5.47, 37.05], [3.0, 5.45, 35.08], [1.52, 3.46, 35.08], [0.07, 3.4, 33.06], [4.53, 5.4, 33.19], [3.02, 5.41, 31.28], [1.55, 3.47, 31.05], [5.79, 3.7, 29.25], [4.27, 5.58, 29.23]], "largest_force_eV_per_A": 0.042}, "run_times": ["structure search with the learned potential PET-MAD and D3 (216 atoms): 433 s on 16 vCPUs (AMD EPYC).", "r²SCAN+rVV10 potentials and edges of a bulk crystal in our DFT code, 2 runs (4 atoms): 4 to 7 s each on 16 vCPUs (AMD EPYC, Intel Xeon).", "HSE06 band edges of a bulk crystal in our DFT code, 2 runs (4 atoms): 9 to 13 s each on 16 vCPUs (AMD EPYC, Intel Xeon).", "r²SCAN+rVV10 relaxation of a slab in our DFT code, 5 runs (72 to 216 atoms): 49 to 913 s each on 16 vCPUs (AMD EPYC, Intel Xeon).", "r²SCAN+rVV10 single point of a slab in our DFT code, 5 runs (72 to 216 atoms): 53 to 473 s each on 16 vCPUs (AMD EPYC)."]}